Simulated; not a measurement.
{"series": "Adsorption of compounds of B on TiN(111), with a full layer of NH in the places of the next N", "what_changes": "the ligands", "about": "These values are gathered from the members' own records, and the series may have further members that aren't given here. A pair of members is compared in the methods that have both. The methods disagree on it if two put it in opposite orders, each by more than any stated margin, and it's otherwise too close to tell if one is within that margin. Signs are counted likewise. A percentage is null where the mean size is within the margin. Agreement between methods doesn't show that they're right.", "quantities": [{"quantity": "adsorption energy, in eV", "methods_and_checks": ["Plane-wave PAW DFT, with one adsorbate in a periodic slab's cell. A learned potential proposed the poses, r²SCAN+rVV10 relaxed the best, and the other functionals took its lowest structure, which they relaxed again on metals and left as it was elsewhere, so another form may be lower in them. Each value is for the lowest structure found in which the adsorbate stays whole, counted from the clean slab and the free adsorbate, and is negative for binding. A member that reacted in every start, or in effect in its lowest structure, is missing. Reactions weren't searched for and no barrier was calculated, so a member with no remark on a lower product may be only metastable too. Members can also differ in their cell, as each one's coverage shows, and unlike surfaces in their slab's thickness and in how fully they're ended."], "members": [{"member": "BH3", "note": "1.1 per nm²; B bonded to the surface's N at 1.56 Å, with 1 N–H bond of the slab opened; counted from the monomer, though its vapour can be largely dimers; its class is unchecked against measurements", "r²SCAN+rVV10": -1.35, "rev-vdW-DF2": -1.31, "vdW-DF2": -0.69, "RPBE": -0.72}, {"member": "BF3", "note": "1.1 per nm²; B bonded to the surface's N at 1.59 Å, hydrogen-bonded; its class is unchecked against measurements", "r²SCAN+rVV10": -0.87, "rev-vdW-DF2": -0.72, "vdW-DF2": -0.33}, {"member": "BCl3", "note": "1.1 per nm²; B bonded to the surface's N at 1.49 Å, hydrogen-bonded, with 1 N–H bond of the slab opened; its class is unchecked against measurements", "r²SCAN+rVV10": -1.26, "rev-vdW-DF2": -1.17, "vdW-DF2": -0.61}, {"member": "BMe3", "note": "1.1 per nm²; no bond to the surface; its class is unchecked against measurements", "r²SCAN+rVV10": -0.44, "rev-vdW-DF2": -0.38, "vdW-DF2": -0.4}], "agreement": {"margin": 0.05, "all methods": {"on_each_member's_sign": {"agree": 4, "disagree": 0}, "on_each_pair's_order": {"agree": 5, "disagree": 1}}, "rev-vdW-DF2 against r²SCAN+rVV10": {"on_each_member's_sign": {"agree": 4, "disagree": 0}, "on_each_pair's_order": {"agree": 6, "disagree": 0}, "mean_difference": 0.085, "mean_absolute_difference_as_percent_of_the_mean_size": 8.7, "mean_absolute_difference_in_changes_between_members_as_percent_of_their_mean_size": 11.5}, "vdW-DF2 against r²SCAN+rVV10": {"on_each_member's_sign": {"agree": 4, "disagree": 0}, "on_each_pair's_order": {"agree": 5, "disagree": 1}, "mean_difference": 0.473, "mean_absolute_difference_as_percent_of_the_mean_size": 48.2, "mean_absolute_difference_in_changes_between_members_as_percent_of_their_mean_size": 63.1}}}]}